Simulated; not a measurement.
{"property": "how strain changes a point defect's energies", "host": "β-Ga2O3", "formula": "Ga2O3", "defect": "Nb on a site of Ga", "symbol": "Nb_Ga", "method": "Plane-wave PAW DFT, in a supercell of 170 sites with one k-point away from Γ, Gaussian smearing of 0.01 eV and no symmetry, at 0 K and without vibrations, dispersion or spin–orbit coupling. Each charge starts from its own lowest site, structure and spin, which a search of many sites, rebonded shapes and random moves had found in r²SCAN and HSE06, without strain. HSE06 relaxed the atoms to 0.005 eV/Å without strain, and to 0.01 at each strain of the series. DD-r²SCAN and r²SCAN each moved the atoms again, without strain. Each method has its own lattice and elastic constants, and its cutoff's middle is 510 eV in HSE06, 570 eV in DD-r²SCAN and 570 eV in r²SCAN. DD-r²SCAN is a dielectric-dependent global hybrid on r²SCAN, whose 26.5% of exact exchange is the inverse of r²SCAN's optical permittivity. G₀W₀ gives only the slope of the host's gap, on r²SCAN's orbitals and lattice and among 4×2×2 k-points, and warned that its gap or screening isn't converged. Each relaxed cell was searched for lower electronic states, with an open shell's net spin held. A strained one starts from the unstrained structure and magnetic order, so another form may come lower under strain. Dipoles come from the stress less the perfect supercell's, averaged over the defect's own symmetry. Charged formation energies have Kumagai and Oba's correction, with r²SCAN's static permittivity and its slope in the strain. Their dipoles take the band edge's own slope, in place of the program's estimated offset.", "known_error": "Against measurements, and as a share of their mean size, HSE06 missed the volumes of 12 dopants in Si, Ge, GaAs and diamond by 20% on average, the pressure shifts of 16 levels in Si, Ge, GaAs and InP by 19%, and the traceless dipoles of 6 defects in Si and diamond by 26%, with every clear sign right. Most of those levels' shifts are largely the band's own. No other host was checked, and so no oxide or nitride.", "definitions": "Strain and stress are positive in tension. The conventional cell's a lies along x and its b in the plane of x and y, and tensors are listed as xx, yy, zz, yz, xz and xy. The elastic dipole is minus the formation energy's slope in the strain, with the atoms' chemical potentials fixed. The relaxation volume is that energy's slope in the pressure, where 1 Å³ is 6.24 meV/GPa. It's the crystal's change of volume at a fixed number of sites. An atom's listed neighbours are only its nearest, and may leave out bonds that are over about a tenth longer. A charged defect's values depend on where its electrons go, and have the Fermi level tied to the valence band's top unless they name the conduction band. Where a strain splits either edge, dipoles and slopes take its mean, while the series takes the highest valence state and the lowest conduction one. Under biaxial strain the crystal is a film on the named plane with a free face, and under uniaxial stress a bar along the named direction with free sides, both by linear elasticity. The values hold only for the printed form and its copies under the host's symmetry. Any form on an unlike site or along an unlike bond wasn't strained, though it can lie close in energy and have slopes of the other sign.", "notes": ["All the methods share a supercell and k-point that needn't have the host's symmetry. Where an unpaired electron has nearly equal orbitals to choose from, that can pick one or turn the dipole."], "host_crystal": {"space_group": "C2/m", "a_b_c_Å": {"HSE06": [12.279, 3.042, 5.808], "DD-r²SCAN": [12.163, 3.017, 5.77], "r²SCAN": [12.256, 3.04, 5.809]}, "β_in_HSE06_degrees": 103.8, "volume_per_atom_Å3": {"HSE06": 10.53, "DD-r²SCAN": 10.28, "r²SCAN": 10.51}, "bulk_modulus_GPa": {"HSE06": 181, "DD-r²SCAN": 197, "r²SCAN": 181}, "elastic_constants_in_HSE06_GPa": {"C11": 246, "C12": 127, "C13": 135, "C15": -19, "C22": 357, "C23": 81, "C25": 14, "C33": 358, "C35": 8, "C44": 52, "C46": 18, "C55": 76, "C66": 99}, "band_gap_eV": {"HSE06": 4.19, "DD-r²SCAN": 5.74, "r²SCAN": 3.02}, "gap_under_pressure_meV_per_GPa": {"HSE06": 46.3, "DD-r²SCAN": 44.7, "r²SCAN": 45.0, "G₀W₀": 53.8}, "dipole_to_add_per_unit_charge_for_the_conduction_band_in_HSE06_eV": [8.4, 7.8, 9.0, 0.0, -0.6, 0.0]}, "states": [{"charge": 2, "net_spin_μB": 0, "structure_in_HSE06": {"point_group_within_0.1_Å": "m", "in_words": "One Nb has 6 O at 1.89 to 2.10 Å, and lies on a site of Ga, which in the perfect crystal has 6 neighbours at a mean 2.00 Å.", "nearest_atoms_Å": ["Nb 0.00 0.00 0.00", "O 0.28 1.49 -1.13", "O 0.28 -1.49 -1.13", "O -1.94 0.00 -0.25", "O 1.88 0.00 0.68", "O -0.19 -1.47 1.49", "O -0.19 1.48 1.49"]}, "Bader_charges_and_volumes_in_HSE06": "Nb +2.98 e and 8.7 Å³; the perfect host's Ga +2.01 e and 7.7 Å³; the perfect host's O -1.34 e and 12.4 Å³", "elastic_dipole_eV": {"HSE06": [4.5, 8.2, 8.0, 0.0, 0.0, 0.0], "DD-r²SCAN": [5.3, 9.3, 8.6, 0.0, 0.2, 0.0], "r²SCAN": [4.3, 8.2, 8.2, 0.0, -0.3, 0.0]}, "relaxation_volume_Å3": {"HSE06": 5.8, "DD-r²SCAN": 6.0, "r²SCAN": 5.7}, "relaxation_volume_with_the_Fermi_level_at_the_conduction_band_Å3": {"HSE06": 20.6, "DD-r²SCAN": 20.3, "r²SCAN": 20.1}, "slopes_of_the_formation_energy": {"meV_per_%_of_biaxial_strain": {"(0 0 1)": {"HSE06": -78, "DD-r²SCAN": -92, "r²SCAN": -73}}, "meV_per_%_of_strain_under_uniaxial_stress": {"[1 0 0]": {"HSE06": 5, "DD-r²SCAN": 1, "r²SCAN": 9}}}}, {"charge": 1, "net_spin_μB": 1, "structure_in_HSE06": {"point_group_within_0.04_Å": "m", "in_words": "One Nb has 6 O at 1.97 to 2.15 Å, and lies on a site of Ga, which in the perfect crystal has 6 neighbours at a mean 2.00 Å. The largest moments, in μB, are 0.79 on Nb.", "nearest_atoms_Å": ["Nb 0.00 0.00 0.00", "O -1.95 0.00 -0.31", "O 0.33 1.59 -1.17", "O 0.33 -1.59 -1.17", "O 1.93 0.00 0.66", "O -0.15 -1.59 1.43", "O -0.15 1.59 1.43"]}, "Bader_charges_and_volumes_in_HSE06": "Nb +2.58 e and 10.1 Å³", "elastic_dipole_eV": {"HSE06": [5.3, 9.8, 6.6, 0.0, 0.0, 0.0], "DD-r²SCAN": [6.1, 11.1, 7.5, 0.0, 0.1, 0.0], "r²SCAN": [5.3, 10.3, 6.8, 0.0, -0.2, 0.0]}, "relaxation_volume_Å3": {"HSE06": 6.1, "DD-r²SCAN": 6.5, "r²SCAN": 6.3}, "relaxation_volume_with_the_Fermi_level_at_the_conduction_band_Å3": {"HSE06": 13.5, "DD-r²SCAN": 13.6, "r²SCAN": 13.5}, "slopes_of_the_formation_energy": {"meV_per_%_of_biaxial_strain": {"(0 0 1)": {"HSE06": -111, "DD-r²SCAN": -125, "r²SCAN": -113}}, "meV_per_%_of_strain_under_uniaxial_stress": {"[1 0 0]": {"HSE06": -3, "DD-r²SCAN": -5, "r²SCAN": 0}}}}], "levels": [{"transition": "(+2/+1)", "above_the_valence_band_eV": {"HSE06": 3.06, "DD-r²SCAN": 3.63, "r²SCAN": 2.34}, "growth_of_its_distance_from_the_valence_band_meV_per_GPa": {"HSE06": 2, "DD-r²SCAN": 3, "r²SCAN": 4}, "growth_of_its_distance_from_the_conduction_band_meV_per_GPa": {"HSE06": 44, "DD-r²SCAN": 42, "r²SCAN": 41}}], "agreement_of_the_methods": "Each of the defect's volumes and slopes has 3 methods. Of the 8 that aren't close to zero, they agree on every sign, and their range is a median 6% of the largest size.", "series_in_HSE06": {"hydrostatic_pressure": {"volume_change_%": [-1.5, 0.0, 1.5], "pressure_GPa": [2.8, 0.0, -2.63], "band_gap_eV": [4.316, 4.19, 4.065], "charge_+2": {"change_in_formation_energy_meV": [101, 0, -100], "the_same_at_the_conduction_band_meV": [352, 0, -350], "mean_distance_from_Nb_to_its_6_nearest_O_Å": [1.986, 1.991, 1.997]}, "charge_+1": {"change_in_formation_energy_meV": [106, 0, -102], "the_same_at_the_conduction_band_meV": [232, 0, -228], "mean_distance_from_Nb_to_its_6_nearest_O_Å": [2.045, 2.052, 2.058]}, "(+2/+1)_above_the_valence_band_eV": [3.063, 3.057, 3.055]}, "biaxial_strain_on_(0 0 1)": {"strain_%": [-2.0, -1.0, 0.0, 1.0, 2.0], "stress_GPa": [-7.17, -3.62, 0.0, 3.62, 7.17], "volume_change_per_unit_strain": 1.39, "band_gap_eV": [4.386, 4.293, 4.19, 4.038, 3.861], "rise_of_the_valence_top_beyond_its_mean_slope_meV": [-2, -1, 0, 41, 98], "charge_+2": {"change_in_formation_energy_meV": [146, 76, 0, 3, 37], "the_same_at_the_conduction_band_meV": [538, 282, 0, -302, -621], "mean_distance_from_Nb_to_its_6_nearest_O_Å": [1.98, 1.986, 1.991, 1.997, 2.002]}, "charge_+1": {"change_in_formation_energy_meV": [211, 108, 0, -70, -126], "the_same_at_the_conduction_band_meV": [407, 211, 0, -223, -455], "mean_distance_from_Nb_to_its_6_nearest_O_Å": [2.04, 2.045, 2.052, 2.058, 2.064]}, "(+2/+1)_above_the_valence_band_eV": [3.122, 3.09, 3.057, 2.984, 2.894]}, "uniaxial_stress_along_[1 0 0]": {"strain_%": [-1.0, 0.0, 1.0], "stress_GPa": [-1.6, 0.0, 1.59], "volume_change_per_unit_strain": 0.39, "band_gap_eV": [4.221, 4.19, 4.157], "charge_+2": {"change_in_formation_energy_meV": [-7, 0, 10], "the_same_at_the_conduction_band_meV": [55, 0, -57], "mean_distance_from_Nb_to_its_6_nearest_O_Å": [1.991, 1.991, 1.992]}, "charge_+1": {"change_in_formation_energy_meV": [2, 0, 0], "the_same_at_the_conduction_band_meV": [33, 0, -33], "mean_distance_from_Nb_to_its_6_nearest_O_Å": [2.05, 2.052, 2.053]}, "(+2/+1)_above_the_valence_band_eV": [3.067, 3.057, 3.048]}}, "run_times": ["HSE06 relaxation and search for lower states of the perfect supercell, in the DFT code (170 atoms): 29 s on one H200.", "HSE06 relaxation and search for lower states, in the DFT code, 2 runs (170 atoms): 30 to 43 s each on one H100.", "HSE06 relaxations and searches for lower states under strain of the perfect supercell, in the DFT code, 2 runs (170 atoms): 53 to 57 s each on one H200.", "HSE06 relaxations and searches for lower states under strain of the perfect supercell, in the DFT code (170 atoms): 91 s on one H100.", "HSE06 relaxations and searches for lower states under strain, in the DFT code, 2 runs (170 atoms): 196 to 292 s each on one H100.", "DD-r²SCAN relaxation and search for lower states of the perfect supercell, in the DFT code (170 atoms): 42 s on one H200.", "DD-r²SCAN relaxation and search for lower states, in the DFT code, 2 runs (170 atoms): 50 to 68 s each on one H100.", "r²SCAN relaxation and search for lower states of the perfect supercell, in the DFT code (170 atoms): 139 s on 8 vCPUs (AMD EPYC).", "r²SCAN relaxation and search for lower states, in the DFT code, 2 runs (170 atoms): 406 to 709 s each on 8 vCPUs (Intel Xeon)."]}